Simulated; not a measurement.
{"formula": "K8Sb2Po", "space_group": "Immm", "property": "effective masses", "method": {"name": "r²SCAN+rVV10 without spin–orbit coupling or phonons, as the bare bands' conductivity masses, averaged over each edge's carriers at 300 K", "program": "The DFT code and BoltzTraP2 26.3.1"}, "notes": ["A carrier's mass is the harmonic mean over directions.", "The distance to the next band is the least at one k-point, among the states within 0.1 eV of the edge.", "Spin–orbit coupling on its heavy atoms can change the masses markedly.", "Coordinates of k are in the reciprocal axes of the conventional cell.", "The remaining notes are on the crystal's structure and ground state.", "Rough estimates, from structures that learned potentials relaxed, put some other structures of this formula higher, and DFT didn't calculate them.", "Nearly all the compounds of Po from which the hull is built are copies of like elements' compounds, so a missing competing phase is likelier than usual.", "Without spin–orbit coupling, a narrow gap in r²SCAN+rVV10 of a compound of Sb, Te, Hg or Tl can be too wide as well as too narrow."], "caution": "Some of these results are doubtful; see the notes after them.", "structure": {"cell": {"a": 5.871, "b": 8.445, "c": 17.678}, "sites": [["K", "4g", 0, 0.286, 0], ["K", "4i", 0, 0, 0.1777], ["K", "8l", 0, 0.2317, 0.3437], ["Sb", "4j", 0.5, 0, 0.3196], ["Po", "2b", 0, 0.5, 0.5]], "relaxed_in": "r²SCAN+rVV10", "starting_structure": "a guess, made by putting other elements into another crystal's structure, with its cell estimated from like compounds, by learned potentials and a fit to DFT's volumes"}, "values": {"electron_mass_mₑ": 0.19, "electron_masses_by_direction_mₑ": {"along a": 0.19, "along b": 0.2, "along c": 0.2}, "electron_density_of_states_mass_mₑ": 0.18, "effective_density_of_conduction_states_at_300_K_per_cm3": 2e+18, "conduction_bottom_at": "Γ", "distance_to_the_next_conduction_band_eV": 1.08, "hole_mass_mₑ": 3.3, "hole_masses_by_direction_mₑ": {"along a": 1.5, "along c": 8.6, "along b": 9.0}, "hole_density_of_states_mass_mₑ": 5.7, "effective_density_of_valence_states_at_300_K_per_cm3": 3.4e+20, "valence_top_at": "zone-boundary point k = (0, 0, 1)", "distance_to_the_next_valence_band_eV": 0.0}, "ground_state": {"method": "r²SCAN+rVV10", "program": "dft", "energy_above_hull_meV_per_atom": 0, "magnetic_order": "none"}, "notes_on_the_results": {"on_the_method": {"known_error": "We have no test on bands as narrow as its holes', whose masses depend strongly on the functional, and whose real carriers often hop as small polarons, while in our tests the electrons' masses of 12 semiconductors were 8% off HSE06's."}}, "run_times": {"this_property": ["r²SCAN+rVV10 single point with band energies, 6 runs (11 atoms, 48 k-points): from 17 s (bands at 30 k-points) to 68 s (bands at 320 k-points) on 16 vCPUs (Intel Xeon), summing to 4.1 min.", "BoltzTraP2, band interpolation and Boltzmann transport (11 atoms, 5 bands, 391 irreducible k-points): 15 s on 4 vCPUs (AMD EPYC).", "Together these used 66 vCPU-minutes."]}}